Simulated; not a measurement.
{"series": "The (001) films of TaP (TaAs type) whose faces are the two unlike sides of one cut, with the upper ending in Ta, with N on the upper face", "what_changes": "the thickness", "about": "These values are gathered from the members' own records, and the series may have further members that aren't given here. A pair of members is compared in the methods that have both. The methods disagree on it if two put it in opposite orders, each by more than any stated margin, and it's otherwise too close to tell if one is within that margin. Signs are counted likewise. A percentage is null where the mean size is within the margin. Agreement between methods doesn't show that they're right.", "quantities": [{"quantity": "the ballistic conductance per area along [100], in 1/(fΩ m²)", "methods_and_checks": ["Plane-wave DFT in VASP, for perfect, free-standing cuts through the crystal, relaxed in r²SCAN, and scaled to each other method's lattice. The cover has one atom in each repeat of the bare film, or 9.0 per nm². It's perfectly ordered, so it changes the bands but scatters nothing. Its atoms lie 3.3 Å apart, in rows that are 3.3 Å apart and run at 0° to [100] and 90° to [010]. PBEsol+SOC has spin–orbit coupling. Sizes are nominal. The ballistic conductance counts the open channels at 300 K, and isn't a resistivity. It hasn't been checked against measurements."], "members": [{"member": "0.57 nm, of Ta2NP2", "note": "Of the bare film. It has moments in r²SCAN, unlike the bulk in these runs. r²SCAN tends to overestimate a metal's moments, so they may be too large or spurious. Of the bare film. The methods differ by over half on the largest moment, which is part of their spread.", "r²SCAN": 0.677, "PBEsol": 0.704, "RPBE": 0.672, "PBEsol+SOC": 0.71}, {"member": "1.14 nm, of Ta4NP4", "note": "Of the bare film. It has moments in r²SCAN, unlike the bulk in these runs. r²SCAN tends to overestimate a metal's moments, so they may be too large or spurious. Of the bare film. The methods differ by over half on the largest moment, which is part of their spread.", "r²SCAN": 0.397, "PBEsol": 0.423, "RPBE": 0.394, "PBEsol+SOC": 0.411}], "agreement": {"margin": 0.001, "all methods": {"on_each_member's_sign": {"agree": 2, "disagree": 0}, "on_each_pair's_order": {"agree": 1, "disagree": 0}}, "PBEsol against r²SCAN": {"on_each_member's_sign": {"agree": 2, "disagree": 0}, "on_each_pair's_order": {"agree": 1, "disagree": 0}, "mean_difference": 0.0265, "mean_absolute_difference_as_percent_of_the_mean_size": 4.9, "mean_absolute_difference_in_changes_between_members_as_percent_of_their_mean_size": 0.4}, "RPBE against r²SCAN": {"on_each_member's_sign": {"agree": 2, "disagree": 0}, "on_each_pair's_order": {"agree": 1, "disagree": 0}, "mean_difference": -0.004, "mean_absolute_difference_as_percent_of_the_mean_size": 0.7, "mean_absolute_difference_in_changes_between_members_as_percent_of_their_mean_size": 0.7}, "PBEsol+SOC against r²SCAN": {"on_each_member's_sign": {"agree": 2, "disagree": 0}, "on_each_pair's_order": {"agree": 1, "disagree": 0}, "mean_difference": 0.0235, "mean_absolute_difference_as_percent_of_the_mean_size": 4.4, "mean_absolute_difference_in_changes_between_members_as_percent_of_their_mean_size": 6.8}}}, {"quantity": "the ballistic conductance per area along [010], in 1/(fΩ m²)", "methods_and_checks": ["Plane-wave DFT in VASP, for perfect, free-standing cuts through the crystal, relaxed in r²SCAN, and scaled to each other method's lattice. The cover has one atom in each repeat of the bare film, or 9.0 per nm². It's perfectly ordered, so it changes the bands but scatters nothing. Its atoms lie 3.3 Å apart, in rows that are 3.3 Å apart and run at 0° to [100] and 90° to [010]. PBEsol+SOC has spin–orbit coupling. Sizes are nominal. The ballistic conductance counts the open channels at 300 K, and isn't a resistivity. It hasn't been checked against measurements."], "members": [{"member": "0.57 nm, of Ta2NP2", "note": "Of the bare film. It has moments in r²SCAN, unlike the bulk in these runs. r²SCAN tends to overestimate a metal's moments, so they may be too large or spurious. Of the bare film. The methods differ by over half on the largest moment, which is part of their spread.", "r²SCAN": 0.879, "PBEsol": 0.879, "RPBE": 0.876, "PBEsol+SOC": 0.857}, {"member": "1.14 nm, of Ta4NP4", "note": "Of the bare film. It has moments in r²SCAN, unlike the bulk in these runs. r²SCAN tends to overestimate a metal's moments, so they may be too large or spurious. Of the bare film. The methods differ by over half on the largest moment, which is part of their spread.", "r²SCAN": 0.334, "PBEsol": 0.348, "RPBE": 0.334, "PBEsol+SOC": 0.342}], "agreement": {"margin": 0.001, "all methods": {"on_each_member's_sign": {"agree": 2, "disagree": 0}, "on_each_pair's_order": {"agree": 1, "disagree": 0}}, "PBEsol against r²SCAN": {"on_each_member's_sign": {"agree": 2, "disagree": 0}, "on_each_pair's_order": {"agree": 1, "disagree": 0}, "mean_difference": 0.007, "mean_absolute_difference_as_percent_of_the_mean_size": 1.2, "mean_absolute_difference_in_changes_between_members_as_percent_of_their_mean_size": 2.6}, "RPBE against r²SCAN": {"on_each_member's_sign": {"agree": 2, "disagree": 0}, "on_each_pair's_order": {"agree": 1, "disagree": 0}, "mean_difference": -0.0015, "mean_absolute_difference_as_percent_of_the_mean_size": 0.2, "mean_absolute_difference_in_changes_between_members_as_percent_of_their_mean_size": 0.6}, "PBEsol+SOC against r²SCAN": {"on_each_member's_sign": {"agree": 2, "disagree": 0}, "on_each_pair's_order": {"agree": 1, "disagree": 0}, "mean_difference": -0.007, "mean_absolute_difference_as_percent_of_the_mean_size": 2.5, "mean_absolute_difference_in_changes_between_members_as_percent_of_their_mean_size": 5.5}}}, {"quantity": "the adsorption energy over half a molecule, in eV", "methods_and_checks": ["Plane-wave DFT in VASP, for perfect, free-standing cuts through the crystal, relaxed in r²SCAN, and scaled to each other method's lattice. The cover has one atom in each repeat of the bare film, or 9.0 per nm². It's perfectly ordered, so it changes the bands but scatters nothing. Its atoms lie 3.3 Å apart, in rows that are 3.3 Å apart and run at 0° to [100] and 90° to [010]. PBEsol+SOC has spin–orbit coupling. Sizes are nominal. The ballistic conductance counts the open channels at 300 K, and isn't a resistivity. It hasn't been checked against measurements."], "members": [{"member": "0.57 nm, of Ta2NP2", "note": "Of the bare film. It has moments in r²SCAN, unlike the bulk in these runs. r²SCAN tends to overestimate a metal's moments, so they may be too large or spurious. Of the bare film. The methods differ by over half on the largest moment, which is part of their spread.", "r²SCAN": -1.14, "PBEsol": -1.21, "RPBE": -0.82}, {"member": "1.14 nm, of Ta4NP4", "note": "Of the bare film. It has moments in r²SCAN, unlike the bulk in these runs. r²SCAN tends to overestimate a metal's moments, so they may be too large or spurious. Of the bare film. The methods differ by over half on the largest moment, which is part of their spread.", "r²SCAN": -1.16, "PBEsol": -1.19, "RPBE": -0.82}], "agreement": {"margin": 0.03, "all methods": {"on_each_member's_sign": {"agree": 2, "disagree": 0}, "on_each_pair's_order": {"agree": 0, "disagree": 0, "too_close_to_tell": 1}}, "PBEsol against r²SCAN": {"on_each_member's_sign": {"agree": 2, "disagree": 0}, "on_each_pair's_order": {"agree": 0, "disagree": 0, "too_close_to_tell": 1}, "mean_difference": -0.05, "mean_absolute_difference_as_percent_of_the_mean_size": 4.3, "mean_absolute_difference_in_changes_between_members_as_percent_of_their_mean_size": null}, "RPBE against r²SCAN": {"on_each_member's_sign": {"agree": 2, "disagree": 0}, "on_each_pair's_order": {"agree": 0, "disagree": 0, "too_close_to_tell": 1}, "mean_difference": 0.33, "mean_absolute_difference_as_percent_of_the_mean_size": 28.7, "mean_absolute_difference_in_changes_between_members_as_percent_of_their_mean_size": null}}}]}